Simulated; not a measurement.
{"film": "amorphous In–Zn oxide (In:Zn = 1:3)", "defect": "an oxygen vacancy", "series": "Oxygen vacancies in amorphous In–Zn oxide (In:Zn = 1:3), from site to site", "method": "Plane-wave PAW DFT in our DFT code, at the one k-point (¼, ¼, ¼) and at the film's own fixed lattice. r²SCAN found the structures, with the middle of a smooth cutoff at 330 eV in the searches and then at 540 eV. HSE06, DD-PBE0 and HISS are single points at those structures, at 510 eV. DD-PBE0 has 1/ε∞ = 0.252 of exact exchange, by the film's calculated ε∞, and HISS is a double range-separated hybrid. An even number of electrons was relaxed without spin, and then tested for a lower magnetic state in r²SCAN, but in the hybrids only at saddles with a narrow gap. \"HSE06, relaxed\" is no single point, but has each structure converged again in HSE06. At each charge DFT relaxed starting structures about the site, and for a full shell that stayed there a learned potential proposed more. The lowest form at the site was taken, which needn't be the lowest in the cell. Where hops were searched, it then settled, step by step, into any lower minimum that it reaches with its electrons kept, either over less than 0.2 eV or, if that minimum is no hop away, by a way no higher than its lowest hop. Values are for the settled form unless they say otherwise. A vacancy lies at that O site of the perfect film which is left over when all O are matched to those by the least movement, so it can move while trapped electrons stay on some of the same metals. An ionised one often settles at another site, and its main level then includes that move. Annealing, which wasn't done, would let an ionised one find lower sites and the glass close up further about it, and so raise its levels. A hop moves an O or H by over 1.5 Å to another site, or changes what an H is bonded to. It keeps any trapped electrons at every minimum and saddle on its way, and in r²SCAN has a barrier back of at least 0.15 eV. Its barrier is r²SCAN's highest saddle over the start, with no zero-point energy or correction for images. Where it has several, those within 0.1 eV of that one were tested too, and some lower ones, as where its prefactor is large. Its rate adds the waiting time over any of them that lengthens the wait by a quarter or more in some method. An untested one may still be the slowest. A rate is along that one way, and counts no time in any minimum but the start. A hop's end may fall further. A single hop may be undone, so these aren't the activation energies of diffusion. Climbing-image nudged elastic bands (NEBs) ran towards the likeliest neighbouring minima. A saddle was sought at each hump, and any that converged was relaxed down both sides, until saddles, or NEBs with no hump, joined the two ends, or a few rounds had run. The lowest hops found are given, with each sort of end in turn. Rates are from harmonic transition-state theory with quantum modes and no thermal expansion, times Skodje and Truhlar's tunnelling factor for a parabolic barrier. A prefactor is one saddle's rate divided by exp(−barrier/kT), so it includes the zero-point energy, which the barrier leaves out. Every method's rate has r²SCAN's prefactor, in which any other mode within 15 cm⁻¹ of zero counts as 15. The modes are the whole cell's, at the lower cutoff. Structures and charges are r²SCAN's. In, Ga and Zn count as bonded to O within 2.65, 2.35 and 2.5 Å, and to H within 2.45, 2.2 and 2.25. A bond to O is broken or made if it passes that by 0.15 Å on both sides. Coordinates are in Å from the O, the vacant site, the H or the middle of two H.", "film's_making": "The film is modelled by 7 cubic, periodic and stoichiometric cells of 153 atoms, with no surface and no hydrogen of their own. A learned potential cooled each from a melt, at 30 K/ps from 1,900 to 700 K, at no pressure. Most compositions were cooled more slowly, but those like this one then tend to crystallise. 3 more of this film's cells were dropped for beginning to crystallise. r²SCAN relaxed the cells to zero pressure, though a cube keeps a shear stress of about 1 GPa, and aged them: it put a vacancy (neutral, and +2) or a proton at each O, or a hydride beside each metal atom, relaxed, undid that and relaxed again, and kept any form that was over 0.04 eV lower with no O–O or metal–metal bond. A wider search can still find lower ones. A sputtered or ALD film isn't made so, and its structure may differ.", "known_errors": "At 34 sites r²SCAN's search was repeated with twice the effort and another seed. Of their 50 lowest barriers, 37 stayed within 0.05 eV. The rest moved by a median of 24%, and three several-fold, mostly as the defect began in another form. At the full cutoff and with opposite finite differences, 12 hops' r²SCAN prefactors moved by 0.08 of a decade (root mean square; 20%), but the harmonic approximation itself wasn't tested. Converged again in cells eight times as large, in r²SCAN at the lower cutoff, 61 barriers moved by 0.10 eV (root mean square; 12% of their mean), and most where the defect rearranges the film widely. Nine more had saddles whose filled level lay over r²SCAN's conduction edge or within 0.3 eV of it, and at least four of those ionised. Even with their electrons kept at the defect, the nine fell by 25% on average (17% in HSE06 at those structures), and two by over 75%. At the same structures, 31 r²SCAN barriers differed in VASP by 0.05 eV (root mean square; 6%). Against the RPA at the same structures, 36 barriers of defects with H were on average 12% lower in r²SCAN, and 7 to 8% in HSE06 and DD-PBE0, while HISS's scattered by 12%. For 24 of bare vacancies, the root mean square difference was 5% in HSE06 and DD-PBE0, 10% in r²SCAN and 14% in HISS. ", "lab_check": "We found no measured barrier or rate that is known to be this defect's, so these values are unchecked. Models of films' anneals and transistors' drift that were built on like calculations have missed their tests against measurements.", "cell": {"atoms": "In18 Zn54 O81", "side_Å": 12.39, "film's_density_g/cm³": 6.03}, "site": "cell 3, site 77 (In2Zn2), an O that was chosen at random, apart from its cell's others", "charges": [{"charge": "+2", "start": {"vacant_O_site_in_the_perfect_film,_which_isn't_the_chosen_one": {"its_metals_(and_how_many_O_each_has)": "Zn at 1.87 Å (3 O), Zn at 1.94 Å (4 O), Zn at 2.03 Å (4 O), Zn at 2.17 Å (5 O)", "Bader_charge_e": -1.28, "electron's_potential_energy_over_the_mean_at_O_eV": -0.19}}, "search": "23 relaxations at neighbouring places, 53 NEBs and 61 saddles, after pooling with another search in this cell", "hops": [{"hop": "the vacancy moves", "saddles_on_the_way": 5, "at_the_highest": "a rearrangement on the way", "film's_change": {"furthest_move": "O by 1.98 Å", "move_over_0.5_Å": "3 O and 2 Zn", "bonds_broken": "3 In–O and 7 Zn–O", "bonds_made": "1 In–O and 5 Zn–O"}, "saddle": {"its_unstable_mode_moves_most": "O", "moving_O's_metals": "Zn at 1.97 Å (4 O), In at 2.02 Å (4 O), In at 2.23 Å (6 O)", "atoms_within_3.5_Å_of_the_moving_O_xyz": "O 0.00 0.00 0.00; Zn 1.50 -0.78 -1.01; In -1.24 1.17 -1.08; In -0.19 -0.71 2.11; Zn -1.62 -2.03 -0.38; Zn 0.45 2.22 1.34; O -0.71 -2.51 1.30; O -0.81 2.90 0.06; O -0.59 1.30 2.67; O 2.94 0.51 -0.67; O 1.97 -0.65 2.35; O 1.57 -2.75 -0.63; O -1.36 -1.74 -2.37; O -2.68 -0.45 1.99", "imaginary_wavenumber_cm⁻¹": 103}, "end": {"metals_about_the_emptied_site": "InZn3"}, "end_over_the_start_eV": {"r²SCAN": 0.22, "HSE06": 0.22, "DD-PBE0": 0.22, "HISS": 0.11, "HSE06, relaxed": 0.23}, "barrier_eV": {"r²SCAN": 0.37, "HSE06": 0.36, "DD-PBE0": 0.36, "HISS": 0.35, "HSE06, relaxed": 0.37}, "barrier's_range_across_methods": {"eV": 0.03, "percent_of_their_mean": 7}, "zero-point_change_eV": -0.03, "other_saddles_that_slow_it": [{"over_r²SCAN's_highest_eV": {"r²SCAN": -0.06, "HSE06": -0.02, "DD-PBE0": -0.02, "HISS": 0.05}, "imaginary_wavenumber_cm⁻¹": 126, "zero-point_change_eV": -0.03, "prefactor_THz": {"100 °C": 14.0, "250 °C": 13.0, "400 °C": 12.0}}, {"over_r²SCAN's_highest_eV": {"r²SCAN": -0.08, "HSE06": -0.06, "DD-PBE0": -0.06, "HISS": -0.1}, "imaginary_wavenumber_cm⁻¹": 68, "zero-point_change_eV": -0.01, "prefactor_THz": {"100 °C": 8.6, "250 °C": 9.1, "400 °C": 9.3}}, {"over_r²SCAN's_highest_eV": {"r²SCAN": -0.09, "HSE06": -0.04, "DD-PBE0": -0.04, "HISS": 0.01}, "imaginary_wavenumber_cm⁻¹": 104, "zero-point_change_eV": -0.04, "prefactor_THz": {"100 °C": 61.0, "250 °C": 56.0, "400 °C": 54.0}}, {"over_r²SCAN's_highest_eV": {"r²SCAN": -0.09, "HSE06": -0.08, "DD-PBE0": -0.07, "HISS": -0.03}, "imaginary_wavenumber_cm⁻¹": 115, "zero-point_change_eV": -0.04, "prefactor_THz": {"100 °C": 22.0, "250 °C": 19.0, "400 °C": 18.0}}], "rates": {"100 °C": {"prefactor_THz": 46.0, "log10_of_the_rate_per_second": {"r²SCAN": 8.3, "HSE06": 8.2, "DD-PBE0": 8.2, "HISS": 7.7, "HSE06, relaxed": 8.0}, "range_in_decades": 0.6}, "250 °C": {"prefactor_THz": 45.0, "log10_of_the_rate_per_second": {"r²SCAN": 9.6, "HSE06": 9.5, "DD-PBE0": 9.5, "HISS": 9.2, "HSE06, relaxed": 9.3}, "range_in_decades": 0.4}, "400 °C": {"prefactor_THz": 44.0, "log10_of_the_rate_per_second": {"r²SCAN": 10.3, "HSE06": 10.1, "DD-PBE0": 10.1, "HISS": 10.0, "HSE06, relaxed": 10.0}, "range_in_decades": 0.3}}, "notes": ["Its rates count the other saddles given too, while the barrier and the prefactor beside them are those of r²SCAN's highest alone. A height over it is from single points at both saddles, as the search left them, with spin tested only at a narrow gap. Relaxed HSE06 takes HSE06's."]}, {"hop": "the vacancy moves", "saddles_on_the_way": 6, "film's_change": {"furthest_move": "O by 2.90 Å", "move_over_0.5_Å": "10 O, 5 Zn and 1 In", "bonds_broken": "5 In–O and 9 Zn–O", "bonds_made": "4 In–O and 11 Zn–O"}, "saddle": {"its_unstable_mode_moves_most": "O", "moving_O's_metals": "Zn at 1.92 Å (4 O), Zn at 2.03 Å (4 O), In at 2.11 Å (5 O)", "atoms_within_3.5_Å_of_the_moving_O_xyz": "O 0.00 0.00 0.00; Zn -1.63 0.51 0.87; Zn 0.44 0.69 -1.86; In 0.69 -1.95 -0.42; O 1.67 -0.98 -2.01; Zn -2.21 -0.73 -1.61; O 1.04 2.39 -1.22; O -0.62 -2.72 0.99; In 2.59 0.12 1.53; In 0.36 2.88 0.84; O -2.78 0.96 -0.75; O -1.08 2.00 2.06; O -0.93 -0.28 -2.91; O 2.38 -1.95 0.95; O 1.17 -0.42 2.99; O -2.80 -0.69 1.84"}, "end": {"metals_about_the_emptied_site": "In2Zn2"}, "end_over_the_start_eV": {"r²SCAN": 0.07, "HSE06": 0.12, "DD-PBE0": 0.12, "HISS": 0.22, "HSE06, relaxed": 0.13}, "barrier_eV": {"r²SCAN": 0.47, "HSE06": 0.5, "DD-PBE0": 0.5, "HISS": 0.5}, "barrier's_range_across_methods": {"eV": 0.03, "percent_of_their_mean": 6}, "notes": ["At the saddle, a run in relaxed HSE06 failed.", "It has no rates, as the start or the saddle has another imaginary mode, or the saddle none."]}, {"hop": "the vacancy moves", "saddles_on_the_way": 1, "at_the_highest": "a rearrangement on the way", "film's_change": {"furthest_move": "O by 2.23 Å", "move_over_0.5_Å": "4 O and 1 Zn", "bonds_broken": "1 In–O and 5 Zn–O", "bonds_made": "2 In–O and 5 Zn–O"}, "saddle": {"its_unstable_mode_moves_most": "O", "moving_O's_metals": "Zn at 1.86 Å (4 O), In at 1.95 Å (4 O), Zn at 1.96 Å (5 O)", "atoms_within_3.5_Å_of_the_moving_O_xyz": "O 0.00 0.00 0.00; Zn -1.42 -0.16 -1.19; In 0.29 1.17 1.52; Zn 0.98 -1.70 0.04; Zn 1.45 0.96 -1.88; O 1.83 -0.94 -1.61; O -1.15 -2.23 -0.97; O -0.51 1.03 -2.61; O 1.82 -1.67 1.89; O 2.37 1.32 1.54; O -2.60 1.41 1.04; Zn -2.05 -2.49 0.81", "imaginary_wavenumber_cm⁻¹": 96}, "end": {"metals_about_the_emptied_site": "InZn3"}, "end_over_the_start_eV": {"r²SCAN": -0.46, "HSE06": -0.5, "DD-PBE0": -0.5, "HISS": -0.51, "HSE06, relaxed": -0.49}, "barrier_eV": {"r²SCAN": 0.53, "HSE06": 0.53, "DD-PBE0": 0.53, "HISS": 0.56, "HSE06, relaxed": 0.53}, "barrier's_range_across_methods": {"eV": 0.03, "percent_of_their_mean": 6}, "zero-point_change_eV": -0.02, "rates": {"100 °C": {"prefactor_THz": 7.5, "log10_of_the_rate_per_second": {"r²SCAN": 5.8, "HSE06": 5.7, "DD-PBE0": 5.7, "HISS": 5.3, "HSE06, relaxed": 5.7}, "range_in_decades": 0.5}, "250 °C": {"prefactor_THz": 7.4, "log10_of_the_rate_per_second": {"r²SCAN": 7.8, "HSE06": 7.8, "DD-PBE0": 7.8, "HISS": 7.5, "HSE06, relaxed": 7.7}, "range_in_decades": 0.3}, "400 °C": {"prefactor_THz": 7.4, "log10_of_the_rate_per_second": {"r²SCAN": 8.9, "HSE06": 8.9, "DD-PBE0": 8.9, "HISS": 8.7, "HSE06, relaxed": 8.9}, "range_in_decades": 0.3}}}]}, {"charge": "0", "start": {"vacant_O_site_in_the_perfect_film": {"its_metals_(and_how_many_O_each_has)": "Zn at 1.92 Å (4 O), Zn at 2.15 Å (5 O), In at 2.17 Å (5 O), In at 2.43 Å (6 O)", "Bader_charge_e": -1.28, "electron's_potential_energy_over_the_mean_at_O_eV": 0.11}, "trapped_electrons": {"of_the_highest_filled_level": "Zn with 3 O has 18% (and gains 0.54 e), In with 4 O has 9% (and gains 0.31 e), Zn with 4 O has 8% (and gains 0.17 e)", "closest_of_those_metals": "Zn–Zn at 2.51 Å, against 2.66 in the perfect film"}}, "search": "13 relaxations at neighbouring places, 12 NEBs and 12 saddles", "ionising": "It can give electrons to the conduction band. In r²SCAN the lowest such way found has its top 0.29 eV over the start. That is only an upper bound, and has no rate, since the band lies well over its true edge at this k-point.", "hops": "None with a converged saddle and its electrons trapped all the way was found within about 3.5 eV, which doesn't show that there is none."}], "note_on_the_runs": "A run of rough relaxations has up to four, with the time of all and the steps of the longest.", "run_times": ["rough r²SCAN relaxations of a search, in our DFT code, 7 runs (152 atoms): 33 to 400 s each on 8 vCPUs (AMD EPYC).", "rough r²SCAN bands, with their saddles and descents, in our DFT code, 65 runs (152 atoms): 82 to 1,549 s each on 8 vCPUs (AMD EPYC, AMD EPYC 9755, Intel Xeon).", "a rough r²SCAN saddle and its descents, in our DFT code, 7 runs (152 atoms): 165 to 320 s each on 4 vCPUs (AMD EPYC, AMD EPYC 9755).", "rough r²SCAN relaxations of a search, in our DFT code, 3 runs (152 atoms): 336 to 591 s each on 4 vCPUs (AMD EPYC, AMD EPYC 9755).", "r²SCAN saddle search and single point, in our DFT code, 4 runs (152 atoms): 159 to 275 s each on 8 vCPUs (AMD EPYC, AMD EPYC 9755).", "single points in HSE06, DD-PBE0, HISS, with the search for lower states, in our DFT code, 4 runs (152 atoms): 35 to 77 s each on one H100.", "HSE06 saddle search and single point, in our DFT code, 2 runs (152 atoms): 27 to 43 s each on one H100.", "r²SCAN relaxation and single point, in our DFT code, 3 runs (152 atoms): 160 to 233 s each on 8 vCPUs (AMD EPYC, Intel Xeon).", "HSE06 relaxation and single point, in our DFT code, 2 runs (152 atoms): 19 to 25 s each on one H100.", "the whole cell's rough r²SCAN force constants, by finite differences, in our DFT code, 7 runs (152 atoms): 132 to 194 s each on one H100.", "single points in HSE06, DD-PBE0, HISS, with the search for lower states, in our DFT code, 2 runs (152 atoms): 33 to 34 s each on one H200.", "HSE06 relaxation and single point, in our DFT code (152 atoms): 28 s on one H200.", "the whole cell's rough r²SCAN force constants, by finite differences, in our DFT code (152 atoms): 123 s on one H200.", "single points in r²SCAN, HSE06, DD-PBE0, HISS, with the search for lower states, in our DFT code, 5 runs (152 atoms): 36 to 59 s each on one H100."]}